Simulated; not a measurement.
{"film": "amorphous In–Ga–Zn oxide (In:Ga:Zn = 1:3:6)", "defect": "a doubly ionised oxygen vacancy", "series": "Oxygen vacancies in whole cells of amorphous In–Ga–Zn oxides, from film to film", "method": "Plane-wave PAW DFT in our DFT code, at the one k-point (¼, ¼, ¼) and at the film's own fixed lattice. r²SCAN found the structures, with the middle of a smooth cutoff at 330 eV in the searches and then at 540 eV. HSE06, DD-PBE0 and HISS are single points at those structures, at 510 eV. DD-PBE0 has 1/ε∞ = 0.288 of exact exchange, by the film's calculated ε∞, and HISS is a double range-separated hybrid. An even number of electrons was relaxed without spin, and then tested for a lower magnetic state in r²SCAN, but not in the hybrids. \"HSE06, relaxed\" has each structure converged again in HSE06. The search alone was at the k-point (½, ½, ½). A site is named by the metals about its O in the perfect film. A vacancy's site is the O's place that is left over when all O are matched to those by the least movement. The vacancy was relaxed at every O, and again with each near O halfway into it. Further starts came from a learned potential, which relaxed nine hard shakes at every O, and annealed the 16 lowest sites for 16 ps at up to 900 K. The neutral vacancy was relaxed at every O and about the lowest ionised forms, with metals drawn together, but had no anneal of its own, which may raise the level. A neutral form counts only if it keeps its electrons, though one that gives them to the conduction band may lie lower. A minimum or a hop wasn't kept if its atoms that move over 0.5 Å (16 or more, for a neutral form) form a chain across the cell, and so join their own images. A glass can relax for good when it's disturbed. So at low or limiting minima the defect was undone and the film relaxed, and any gain of over 0.05 eV was added back there, and at each minimum that is nearer to that film than to the first. That test can miss a gain, so a low site may still owe some of its depth to one. It can also find a gain that a form hadn't taken, which puts that form too high. A vacancy's O was put back in its own place and in other holes, 24 of them for the lowest sites. Hops between those minima were then tried in rounds, the likeliest to carry the flow first, by nudged elastic bands, and each saddle was converged and relaxed down both sides. It gets the lesser of their gains, and lies no lower than either. A converged elastic band also joins its own ends, at its top, and a low one that failed to was run longer, with twice the images. A band can step over a narrow saddle or a gain, or pass through a minimum or a hop that spans the cell, and so may join its ends too low. A minimum's chain across the cell was counted from the first film. But once the search had ended, up to two refused minima of charge +2 were tested further, if they lay over 0.05 eV under the lowest and had no chain as counted from a film that had relaxed for good. Each was kept if it stayed that low after more tests for a gain, and also after allowing for its change against plain vacancies in a cell four times as large. A gain that those tests found was also added back at any kept minimum that is nearer to its film than to every earlier one. The long-range barrier is the top of the lowest way that was found from a site to its own periodic image, over the cell's lowest site, without the zero-point energy. The diffusivity D is that of one defect in equilibrium on the whole periodic network, as the mean of three axes. The search aims at the lowest way in any direction, so D is often that of one channel, which repeats from cell to cell. Rates are from harmonic transition-state theory with quantum modes and no thermal expansion, times Skodje and Truhlar's tunnelling factor for a parabolic barrier. A prefactor is one saddle's rate divided by exp(−barrier/kT), so it includes the zero-point energy, which the barrier leaves out. Every method's rate has r²SCAN's prefactor, in which any other mode within 15 cm⁻¹ of zero counts as 15. The modes are the whole cell's, at the search's settings. A site's share of the time includes its vibrations' free energy, and a rate from the lowest site counts only for that site's share. Only the sites and saddles that matter most were converged at 540 eV, and have their own hybrids and modes. The rest keep the search's energies, moved as those moved on average, though a hybrid can reorder them by a few tenths of an eV. A linear fit of ours, of the hybrids' energies to interatomic distances, then picked any further minima of charge +2 that a hybrid might put under the lowest, and up to three of those were converged too. One was passed over if it lay in another relaxed film, or if its own or a neighbour's undoing showed a gain in r²SCAN, or by that fit one of over half its depth in a hybrid. No value is the fit's. It also picked saddles to converge, where their assumed heights made a hybrid's way across seem too low or too high. A step's free energy is never taken as lower than that of either end. Where unconverged minima more than halved D in that way, the weightiest were converged too. A missed hop would make D too low, and a missed deeper site too high. A real film also has rarer and deeper sites than one cell, and other defects that trap, so fewer defects should move more slowly there. A formation energy has the Fermi level at the same method's conduction edge, with the atoms at rest, counts O from ½O₂ and H from ½H₂, and has Kumagai and Oba's correction for a charge's images, as the mean over the cell's converged structures at that charge. The level is the Fermi level at which the lowest forms that were found at the two charges tie, wherever they lie in the cell. It's counted from that edge, so one in the gap is negative. D is the vacancy's, as the net flow of O that it carries, and not a tracer's. D at the edge is for the Fermi level at the conduction edge, if the ionised vacancy freely becomes the cell's lowest neutral one, which is assumed not to move. That one's hops would raise it, and a lower neutral form would lower it. It leaves out the charge +1, and the change in vibrations between those two. In, Ga and Zn count as bonded to O within 2.65, 2.35 and 2.5 Å, and to H within 2.45, 2.2 and 2.25. A bond to O is broken or made if it passes that by 0.15 Å on both sides.", "film's_making": "The film is modelled by 8 cubic, periodic and stoichiometric cells of 154 atoms, with no surface and no hydrogen of their own. A learned potential cooled each from a melt, at 10 K/ps from 1,900 to 700 K, at no pressure. r²SCAN relaxed the cells to zero pressure, though a cube keeps a shear stress of about 1 GPa, and aged them: it put a vacancy (neutral, and +2) or a proton at each O, or a hydride beside each metal atom, relaxed, undid that and relaxed again, and kept any form that was over 0.04 eV lower with no O–O or metal–metal bond. A wider search can still find lower ones. A sputtered or ALD film isn't made so, and its structure may differ.", "known_errors": "An ionised vacancy's change fills much of so small a cell, so one cell's figures are rough. In six cells of different compositions, r²SCAN's search went on with more starts at every O, about 65% more hops and a longer anneal at 1,000 K. That found a lower way across in three, by 0.10 to 0.32 eV, and moved the barrier by 0.13 eV (root mean square; 9%) and D at 300 °C by 0.9 of a decade. In 12 cells the lowest site and the two weightiest saddles were converged again in a cell eight times as large, in r²SCAN at the lower cutoff and with no new search. The heights of 19 saddles moved by 0.27 eV (root mean square; 19% of the mean barrier), and by up to 0.8, while 5 didn't converge. None of those cells was of lowered density. A minimum that is nearer to several relaxed films than to the first takes the greatest of their gains, which may be too much. At the search's own sites every method takes r²SCAN's gain, which the lowest has in about a third of the cells. Some of a site's depth in a hybrid may be a gain of the film's that r²SCAN lacks. The remaining tests were of single hops in such films. At the full cutoff and with opposite finite differences, 12 hops' r²SCAN prefactors moved by 0.08 of a decade (root mean square; 20%), but the harmonic approximation itself wasn't tested. At the same structures, 31 r²SCAN barriers differed in VASP by 0.05 eV (root mean square; 6%). Against the RPA at the same structures, 36 barriers of defects with H were on average 12% lower in r²SCAN, and 7 to 8% in HSE06 and DD-PBE0, while HISS's scattered by 12%. For 24 of bare vacancies, the root mean square difference was 5% in HSE06 and DD-PBE0, 10% in r²SCAN and 14% in HISS.", "lab_check": "We found no measured barrier or rate that is known to be this defect's, so these values are unchecked. Models of films' anneals and transistors' drift that were built on like calculations have missed their tests against measurements.", "cell": {"name": "cell 5", "atoms": "In7 Ga21 Zn42 O84", "side_Å": 12.36, "film's_density_g/cm³": 5.44, "defects_per_cm³": "5e+20"}, "search": "659 relaxations and 630 tried hops gave 490 minima and 285 saddles that were kept. Of those, 5 sites and 10 tops were converged at 540 eV and kept, which in r²SCAN at 300 °C have 99% of the defect's time and 74% of the resistance. The main ones are given.", "lowest_sites": [{"site": "O 113 (InZn3)", "film's_change": {"furthest_move": "O by 1.45 Å", "move_over_0.5_Å": "4 O and 5 Zn", "bonds_broken": "4 Zn–O", "bonds_made": "1 In–O and 4 Zn–O"}, "over_the_lowest_eV": {"r²SCAN": 0.0, "HSE06": 0.0, "DD-PBE0": 0.0, "HISS": 0.22, "HSE06, relaxed": 0.0}, "share_of_the_defect's_time_in_r²SCAN": {"100 °C": "98%", "400 °C": "88%"}}, {"site": "O 71 (Zn4)", "film's_change": {"furthest_move": "O by 1.12 Å", "move_over_0.5_Å": "5 O and 3 Zn", "bonds_broken": "3 Zn–O", "bonds_made": "3 Zn–O"}, "over_the_lowest_eV": {"r²SCAN": 0.13, "HSE06": 0.15, "DD-PBE0": 0.16, "HISS": 0.41, "HSE06, relaxed": 0.15}, "share_of_the_defect's_time_in_r²SCAN": {"100 °C": "1%", "400 °C": "7%"}}, {"site": "O 94 (Ga2Zn)", "film's_change": {"furthest_move": "Zn by 1.54 Å", "move_over_0.5_Å": "4 Zn, 4 O and 2 Ga", "bonds_broken": "3 Ga–O and 3 Zn–O", "bonds_made": "1 Ga–O and 4 Zn–O"}, "over_the_lowest_eV": {"r²SCAN": 0.19, "HSE06": 0.09, "DD-PBE0": 0.02, "HISS": 0.0, "HSE06, relaxed": 0.1}, "share_of_the_defect's_time_in_r²SCAN": {"100 °C": "0%", "400 °C": "0%"}}], "lowest_way_across_in_r²SCAN": {"steps": 11, "sites": "O 139 (InGa2Zn), O 143 (In2Zn2), O 90 (InZn3), O 125 (Ga2Zn), O 94 (Ga2Zn), O 115 (Ga2Zn), O 139 (InGa2Zn)"}, "limiting_steps": [{"step": "the film rearranges about the defect", "top": "a saddle", "sites": ["GaZn3"], "O_moves_Å": 1.12, "film's_change": {"furthest_move": "O by 1.12 Å", "move_over_0.5_Å": "1 O and 1 Ga", "bonds_broken": "1 Ga–O", "bonds_made": "1 Ga–O and 1 Zn–O"}, "moving_O's_metals": "Zn at 1.92 Å (4 O), Zn at 1.96 Å (4 O), Zn at 1.99 Å (4 O)", "atoms_within_3.5_Å_of_the_moving_O_xyz": "O 0.00 0.00 0.00; Zn 0.12 -1.71 -0.87; Zn 0.43 -0.65 1.80; Zn 0.63 1.86 0.30; Ga -2.23 1.26 0.54; O 0.88 1.23 2.38; Zn 2.79 -0.22 -0.60; O -1.13 2.69 0.30; O -1.15 -1.49 2.48; O -0.55 -3.12 0.24; O 1.71 2.51 -1.13; O 2.27 -2.08 -1.07; O -3.20 -0.21 1.00; O 0.02 -1.86 -2.80; Zn -0.54 -0.15 -3.43", "imaginary_wavenumber_cm⁻¹": 148, "over_the_lowest_site_eV": {"r²SCAN": 1.61, "HSE06": 1.67, "DD-PBE0": 1.71, "HISS": 2.11, "HSE06, relaxed": 1.67}, "prefactor_from_r²SCAN's_lowest_site_THz": {"100 °C": 29.0, "200 °C": 25.0, "300 °C": 23.0, "400 °C": 22.0}, "share_of_the_network's_resistance_in_r²SCAN": {"100 °C": "44%", "400 °C": "20%"}}, {"step": "the film rearranges about the defect", "top": "a saddle", "sites": ["InGaZn"], "O_moves_Å": 0.49, "film's_change": {"furthest_move": "O by 1.01 Å", "move_over_0.5_Å": "4 O, 1 Ga and 2 Zn", "bonds_broken": "2 Zn–O", "bonds_made": "1 Ga–O and 4 Zn–O"}, "moving_O's_metals": "Zn at 1.85 Å (4 O), Zn at 1.94 Å (5 O), In at 1.98 Å (4 O)", "atoms_within_3.5_Å_of_the_moving_O_xyz": "O 0.00 0.00 0.00; Zn 1.56 0.06 1.00; Zn -0.77 1.78 0.11; In -0.99 -1.42 -0.95; O 1.09 2.10 1.30; O -1.22 1.65 -1.92; Zn 0.35 1.02 -2.80; O 3.02 0.84 0.01; O -0.33 -1.86 2.54; O -2.63 1.87 1.07; O 1.83 -0.18 -2.93; O -3.07 -1.30 -0.95; O -1.24 -3.25 0.01", "imaginary_wavenumber_cm⁻¹": 34, "over_the_lowest_site_eV": {"r²SCAN": 1.58, "HSE06": 1.56, "DD-PBE0": 1.57, "HISS": 1.79, "HSE06, relaxed": 1.56}, "prefactor_from_r²SCAN's_lowest_site_THz": {"100 °C": 25.0, "200 °C": 28.0, "300 °C": 30.0, "400 °C": 31.0}, "share_of_the_network's_resistance_in_r²SCAN": {"100 °C": "18%", "400 °C": "9%"}}, {"step": "O moves into the vacancy", "top": "a saddle", "sites": ["In2Zn2", "GaZn3"], "O_moves_Å": 1.78, "film's_change": {"furthest_move": "O by 1.78 Å", "move_over_0.5_Å": "2 O, 2 Zn and 1 Ga", "bonds_broken": "1 Ga–O", "bonds_made": "1 In–O and 1 Zn–O"}, "moving_O's_metals": "Zn at 1.88 Å (3 O), Zn at 1.93 Å (4 O), In at 2.40 Å (5 O)", "atoms_within_3.5_Å_of_the_moving_O_xyz": "O 0.00 0.00 0.00; Zn 1.84 -0.29 -0.24; Zn -1.10 -1.59 0.01; In -2.03 1.10 -0.68; Ga 0.33 0.57 2.71; O -2.75 -0.52 0.46; O -1.21 1.59 2.04; Zn 0.08 2.77 0.99; O -1.18 2.92 -0.47; O 2.05 -0.30 2.57; O 3.04 0.98 -0.90; O -0.36 -3.15 -0.98; O 2.58 -2.10 -0.06; O -1.68 0.86 -2.77", "imaginary_wavenumber_cm⁻¹": 101, "over_the_lowest_site_eV": {"r²SCAN": 1.74, "HSE06": 1.73, "DD-PBE0": 1.77, "HISS": 2.18, "HSE06, relaxed": 1.73}, "prefactor_from_r²SCAN's_lowest_site_THz": {"100 °C": 96.0, "200 °C": 82.0, "300 °C": 75.0, "400 °C": 71.0}, "share_of_the_network's_resistance_in_r²SCAN": {"100 °C": "6%", "400 °C": "15%"}}, {"step": "the film rearranges about the defect", "top": "a saddle", "sites": ["InGa2Zn"], "O_moves_Å": 1.51, "film's_change": {"furthest_move": "O by 1.51 Å", "move_over_0.5_Å": "4 O and 2 Zn", "bonds_broken": "1 Ga–O and 3 Zn–O", "bonds_made": "1 Ga–O and 2 Zn–O"}, "moving_O's_metals": "Ga at 1.82 Å (4 O), Zn at 1.98 Å (4 O), Ga at 2.34 Å (5 O), Zn at 2.35 Å (5 O)", "atoms_within_3.5_Å_of_the_moving_O_xyz": "O 0.00 0.00 0.00; Ga -0.97 0.84 -1.29; Zn 1.07 1.22 1.14; Ga 1.38 -0.83 -1.70; Zn -1.82 -0.03 1.49; O 0.25 0.62 -2.67; O -0.70 1.69 2.20; O -2.13 -0.43 -2.10; O 0.63 -2.13 2.06; O -2.19 -2.01 0.76; O 2.53 -1.69 -0.61; O -1.34 2.62 -1.13; O 0.18 -2.01 -2.43; O 0.97 3.02 0.29; O 2.68 0.60 1.96; Ga -0.75 -3.10 1.26", "imaginary_wavenumber_cm⁻¹": 170, "over_the_lowest_site_eV": {"r²SCAN": 1.58, "HSE06": 1.55, "DD-PBE0": 1.56, "HISS": 1.87, "HSE06, relaxed": 1.54}, "prefactor_from_r²SCAN's_lowest_site_THz": {"100 °C": 1.2, "200 °C": 1.1, "300 °C": 1.1, "400 °C": 1.1}, "share_of_the_network's_resistance_in_r²SCAN": {"100 °C": "12%", "400 °C": "7%"}, "sets_the_barrier_in": ["r²SCAN", "HSE06", "DD-PBE0", "HSE06, relaxed"]}, {"step": "the film rearranges about the defect", "top": "a saddle", "sites": ["Zn4"], "O_moves_Å": 1.92, "film's_change": {"furthest_move": "O by 1.92 Å", "move_over_0.5_Å": "6 O and 3 Zn", "bonds_broken": "3 Ga–O and 6 Zn–O", "bonds_made": "1 In–O, 1 Ga–O and 5 Zn–O"}, "moving_O's_metals": "Zn at 1.86 Å (4 O), Zn at 1.96 Å (4 O), In at 2.37 Å (6 O)", "atoms_within_3.5_Å_of_the_moving_O_xyz": "O 0.00 0.00 0.00; Zn -0.74 -1.71 -0.06; Zn -0.46 1.10 1.56; In 2.32 0.25 0.40; Ga -1.82 1.27 -1.13; O 1.28 2.06 1.04; O -2.02 1.77 0.58; O 2.29 -0.39 -1.61; Zn 0.67 2.72 -0.76; O 0.50 -3.01 -1.10; O -0.68 2.29 -2.20; O -1.48 -2.32 1.77; O -2.00 -2.11 -1.54; Ga 1.86 -2.11 -1.98; O -0.48 0.36 3.40", "imaginary_wavenumber_cm⁻¹": 167, "over_the_lowest_site_eV": {"r²SCAN": 1.49, "HSE06": 1.55, "DD-PBE0": 1.58, "HISS": 1.86, "HSE06, relaxed": 1.54}, "prefactor_from_r²SCAN's_lowest_site_THz": {"100 °C": 13.0, "200 °C": 12.0, "300 °C": 12.0, "400 °C": 12.0}, "share_of_the_network's_resistance_in_r²SCAN": {"100 °C": "0%", "400 °C": "0%"}, "sets_the_barrier_in": ["HISS"]}], "long-range_barrier_eV": {"r²SCAN": 1.58, "HSE06": 1.55, "DD-PBE0": 1.56, "HISS": 1.86, "HSE06, relaxed": 1.54}, "its_range_across_methods": {"eV": 0.32, "percent_of_their_mean": 20}, "that_barrier_plus_the_lowest_site's_formation_energy_eV": {"r²SCAN": 3.83, "HSE06": 4.11, "DD-PBE0": 5.07, "HISS": 5.18, "HSE06, relaxed": 4.14}, "plainly_relaxed_vacancies_over_the_lowest_site_in_r²SCAN_eV": {"least": 0.13, "median": 1.68}, "level_(+2/0)_between_the_lowest_forms,_from_the_conduction_edge_eV": {"r²SCAN": 0.29, "HSE06": -0.03, "DD-PBE0": -0.49, "HISS": -0.35, "HSE06, relaxed": -0.05}, "diffusivity": {"100 °C": {"log10_of_D_in_cm²/s": {"r²SCAN": -22.6, "HSE06": -22.8, "DD-PBE0": -23.1, "HISS": -25.1, "HSE06, relaxed": -22.8}, "range_in_decades": 2.4, "log10_of_D_at_the_edge": {"r²SCAN": -22.6, "HSE06": -23.7, "DD-PBE0": -36.4, "HISS": -34.5, "HSE06, relaxed": -24.2}}, "200 °C": {"log10_of_D_in_cm²/s": {"r²SCAN": -18.1, "HSE06": -18.2, "DD-PBE0": -18.5, "HISS": -19.9, "HSE06, relaxed": -18.2}, "range_in_decades": 1.8, "log10_of_D_at_the_edge": {"r²SCAN": -18.1, "HSE06": -18.9, "DD-PBE0": -29.0, "HISS": -27.2, "HSE06, relaxed": -19.3}}, "300 °C": {"log10_of_D_in_cm²/s": {"r²SCAN": -15.1, "HSE06": -15.2, "DD-PBE0": -15.5, "HISS": -16.6, "HSE06, relaxed": -15.2}, "range_in_decades": 1.5, "log10_of_D_at_the_edge": {"r²SCAN": -15.1}}, "400 °C": {"log10_of_D_in_cm²/s": {"r²SCAN": -13.0, "HSE06": -13.1, "DD-PBE0": -13.3, "HISS": -14.2, "HSE06, relaxed": -13.1}, "range_in_decades": 1.2, "log10_of_D_at_the_edge": {"r²SCAN": -13.0, "HSE06": -13.7, "DD-PBE0": -20.6, "HISS": -19.1, "HSE06, relaxed": -13.9}}}, "Arrhenius_fit_of_D": {"activation_energy_eV": {"r²SCAN": 1.6, "HSE06": 1.61, "DD-PBE0": 1.63, "HISS": 1.8, "HSE06, relaxed": 1.61}, "log10_of_D0_in_cm²/s": {"r²SCAN": -1.0, "HSE06": -1.1, "DD-PBE0": -1.1, "HISS": -0.7, "HSE06, relaxed": -1.1}}, "notes": ["The defect was undone at 44 minima of charge +2, and gains of up to 0.17 eV were added back at 1 of all 490."], "run_times": ["rough r²SCAN relaxations of a search, in our DFT code, 182 runs (154 atoms): 49 to 780 s each on 4 vCPUs (AMD EPYC, Intel Xeon).", "rough r²SCAN searches for saddles, from guesses or nudged elastic bands, with their descents, in our DFT code, 272 runs (153 atoms): 100 to 4,699 s each on 4 vCPUs (AMD EPYC, Intel Xeon).", "rough r²SCAN nudged elastic bands with twice the images, and their saddles and descents, in our DFT code, 2 runs (153 atoms): 477 to 743 s each on 8 vCPUs (AMD EPYC, Intel Xeon).", "r²SCAN relaxation and single point, in our DFT code, 5 runs (153 atoms): 133 to 387 s each on 8 vCPUs (AMD EPYC, Intel Xeon).", "single points in HSE06, DD-PBE0, HISS, with the search for lower states, in our DFT code, 10 runs (153 atoms): 603 to 2,179 s each on 16 vCPUs (AMD EPYC, Intel Xeon).", "HSE06 relaxation and single point, in our DFT code, 5 runs (153 atoms): 388 to 819 s each on 16 vCPUs (AMD EPYC, Intel Xeon).", "the whole cell's rough r²SCAN force constants, by finite differences, in our DFT code, 9 runs (153 atoms): 5,446 to 12,007 s each on 4 vCPUs (AMD EPYC, Intel Xeon).", "the whole cell's rough r²SCAN force constants, by finite differences, in our DFT code, 6 runs (153 atoms): 111 to 144 s each on one H100.", "r²SCAN saddle search and single point, in our DFT code, 10 runs (153 atoms): 158 to 712 s each on 8 vCPUs (AMD EPYC, Intel Xeon).", "HSE06 saddle search and single point, in our DFT code, 5 runs (153 atoms): 834 to 1,841 s each on 16 vCPUs (Intel Xeon).", "single points in HSE06, DD-PBE0, HISS, with the search for lower states, in our DFT code, 5 runs (153 atoms): 35 to 54 s each on one H100.", "HSE06 saddle search and single point, in our DFT code, 5 runs (153 atoms): 28 to 43 s each on one H100.", "the molecule O₂ in each method, in our DFT code (2 atoms): 270 s on 8 vCPUs (AMD EPYC)."]}